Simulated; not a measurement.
{"property": "local vibrational modes of a defect", "host": "rhombohedral LaAlO₃", "formula": "LaAlO3", "defect": "Hf on a site of Al paired with N on a site of O", "symbol": "Hf_Al–N_O", "charge": "+2", "space_group_of_the_host": "R-3c", "series": ["Local modes of N on a site of O paired with another defect, in rhombohedral LaAlO₃", "Local modes of Hf_Al–N_O in rhombohedral LaAlO₃, by charge", "Local modes of Hf_Al–N_O(+2) across hosts"], "method": "Every value is calculated by DFT, and not measured, in the plane-wave PAW program VASP 6.6.1, and is in the meta-GGA r²SCAN unless it's under another method's name. The cell has 80 sites, on the lattice of r²SCAN in our DFT code, with one mean-value k-point, a cutoff of 500 eV and the PAW files Al, Hf_sv_GW, La_GW, N_GW_new and O_GW_new. Its charge has a uniform background, and its forces no correction for that. Each run began with a rough one in PBEsol, from neutral atoms, whose mismatch in charge can set off a BRMIX warning there. The form and spin that it starts from were the lowest at this charge in HSE06, in a search of many sites, shapes and spins in our DFT code, on an earlier build, in which this charge is stable for some Fermi levels. That leaves out states whose carrier spreads into the host's bands. Such a search misses a lower form in about 4% of cases. r²SCAN relaxed that start, and moved the light atom (N#1) by ±0.02 Å along three axes. The other force constants began as the perfect supercell's in r²SCAN, with guessed springs for new bonds. Those that a local mode needs were then calculated, by further moves along it, until at least 95% of it lay along calculated moves. That analysis is by our own code. To compare methods, the screened hybrid HSE06 and the GGAs PBEsol and RPBE were each set to relax the defect in that cell, and to move it there along the highest of those modes, up to three (only the highest of a degenerate set), allowing for a small change in their shape. All keep that one lattice. Each method's own would change its values. There is no dispersion term, spin–orbit coupling, temperature or zero-point expansion of the lattice.", "lab_check": "For modes of heavier atoms, r²SCAN passed a check against 45 measured lines in semiconductors, with none in an oxide. It found no mode for one. Its harmonic values of the rest were 2.0% off on average and 9% at worst, and its changes between defects in one host were 8% off, with the right sign in 269 of the 270 that were over 3%. HSE06 was about 2% off, and PBEsol and RPBE 3 to 4% too low. Over both H and heavier atoms, 45 isotope shifts were 4.6% off. Most of the measured lines were read in abstracts, reviews and tables, and no mode in a gap of the host's bands was among them.", "known_error": "In 95 defects in oxides, nitrides and other crystals with wide gaps, a cell of about twice this size changed local modes by 0.5% on average and 2.6% at most, but for one that relaxed otherwise. A 2×2×2 k-mesh changed those of about 120 defects by 0.2% on average and 3% at most. Harder PAW files at 950 eV changed 115 defects' modes by 0.5% on average and 7% at most. Moving every atom changed three defects' by at most 0.2%. A mode near a band's edge can count as local in one cell and not in another, and one can be missed if it's weakly localised, above all in a gap, or if it lies mostly on a displaced neighbour. Under 1,000 cm⁻¹ HSE06's values, which come from its forces, are now and then rough. ", "definitions": "A local mode here lies outside the perfect crystal's phonon bands (over 1% above their top, or in a gap and 2.5% clear of them), and has at least 30% of its kinetic energy on the light atoms and their neighbours. The defect's other atoms may have modes of their own, which are given apart, and only where they were calculated and lie over 2% above the bands. The point group is that of the atoms within about 3 Å of the defect, to 0.05 Å. Modes that it makes degenerate are given as one, at their mean, since the cell's shape and its k-points can split them, and can lower the point group too. Wavenumbers are harmonic unless they're called anharmonic, and are for each element's commonest isotope. Whether a mode shows in infrared absorption or Raman scattering isn't calculated. A light atom's force constants and own wavenumbers are with every other atom held, along its three principal axes, and aren't lines of a spectrum. Its quartiles are those of the wavenumbers among which its kinetic energy along that axis is shared once all atoms move. Inside the host's bands these are rough, since they rest mostly on the perfect crystal's force constants, and are no sharp lines. A small v is a vacancy.", "structure_in_r²SCAN": {"shape": "One Hf lies on a 6-fold site of Al, with 5 O at 2.01 to 2.04 Å and 1 N at 2.10 Å. One N lies 0.38 Å from a 6-fold site of O, with 1 O at 1.53 Å, 1 Al at 1.90 Å, 1 Hf at 2.10 Å and 3 La at 2.52 to 3.02 Å. Those two atoms are 2.10 Å apart. Of the host's other atoms, these have drawn apart: O–Al from 1.90 to 2.48 Å.", "point_group": "C1", "atoms_Å": {"N#1": "0.000 0.000 0.000", "O#2": "-0.745 0.467 1.258", "Al#3": "-1.175 -1.281 0.772", "Hf#4": "1.552 0.498 -1.329", "La#5": "-1.176 2.191 -0.385", "La#6": "1.661 0.445 1.971", "La#7": "-1.220 -1.123 -2.528", "O#8": "1.798 2.060 -0.088"}, "largest_force_left_eV/Å": 0.005}, "electrons_in_r²SCAN": {"net_spin_μB": 0, "least_gap_within_one_spin_at_the_k_point_eV": 3.75, "energies_of_other_net_spins_above_it_unrelaxed_eV": {"2 μB": 3.23}}, "top_of_the_host's_phonon_bands_in_r²SCAN": "767 cm⁻¹, from the force constants of a perfect cell of 160 sites. Those lack the long-range field of the longest longitudinal optical waves, which may lie higher, or in a gap. Without that field a gap among the optical bands can also close, and a mode in it then isn't listed.", "local_modes": [{"r²SCAN_wavenumber_cm⁻¹": 906, "degeneracy": 1, "lies": "18% above the host's phonon bands", "shares_of_its_kinetic_energy": {"N#1": 0.55, "O#2": 0.12, "O#8": 0.07, "Al#3": 0.06}, "moves_for_a_longest_of_1": {"N#1": "0.69 0.17 -0.70", "O#2": "-0.15 0.23 0.35", "Al#3": "-0.12 -0.21 0.03", "O#8": "-0.04 -0.28 -0.18"}, "changes_of_bonds_with_those_moves": {"N#1–O#2": 1.29, "N#1–Al#3": 1.06, "N#1–Hf#4": -1.01, "N#1–La#7": -0.25}, "direction_of_N#1's_move": "45° from the c axis", "isotopes_in_r²SCAN": [{"change": "¹⁵N in place of ¹⁴N at N#1", "wavenumber_cm⁻¹": 891, "shift_cm⁻¹": -14.8}], "by_method_cm⁻¹": {"r²SCAN": 906, "HSE06": 947, "PBEsol": 906, "RPBE": 885}, "methods'_range_as_%_of_their_mean": 6.8}], "modes_above_the_bands_on_the_defect's_other_atoms": [{"r²SCAN_wavenumber_cm⁻¹": 850, "atom_with_the_largest_share": "O (24%), 2.7 Å from the nearest light atom, with Al at 1.82 Å, Hf at 2.01 Å, La at 2.55 Å and La at 2.62 Å"}, {"r²SCAN_wavenumber_cm⁻¹": 832, "atom_with_the_largest_share": "O (57%), 2.9 Å from the nearest light atom, with Al at 1.78 Å, Al at 1.86 Å, La at 2.60 Å, La at 2.61 Å and La at 2.80 Å"}, {"r²SCAN_wavenumber_cm⁻¹": 798, "atom_with_the_largest_share": "O (31%), 3.6 Å from the nearest light atom, with Al at 1.79 Å, Al at 1.90 Å, La at 2.54 Å, La at 2.68 Å and La at 2.74 Å"}], "light_atoms_in_r²SCAN": [{"atom": "N#1", "neighbours_Å": {"O#2": 1.534, "Al#3": 1.902, "Hf#4": 2.103, "La#5": 2.516, "La#6": 2.616, "La#7": 3.023}, "principal_axes": [{"axis": "-0.70 -0.21 0.69", "force_constant_eV/Å²": 32.6, "own_wavenumber_cm⁻¹": 796, "quartiles_cm⁻¹": [590, 910, 910]}, {"axis": "-0.10 0.98 0.20", "force_constant_eV/Å²": 12.3, "own_wavenumber_cm⁻¹": 490, "quartiles_cm⁻¹": [300, 510, 580]}, {"axis": "-0.71 0.07 -0.70", "force_constant_eV/Å²": 9.6, "own_wavenumber_cm⁻¹": 432, "quartiles_cm⁻¹": [350, 450, 480]}]}], "bonds_by_method_Å": {"N#1–O#2": {"r²SCAN": 1.534, "HSE06": 1.504, "PBEsol": 1.51, "RPBE": 1.542}}, "host_crystal": {"primitive_cell_Å": ["-2.6844 1.5498 4.3704", "-2.6844 -1.5498 -4.3704", "0.0000 -3.0997 4.3704"], "supercell_matrices": {"80 sites": [[0, 0, 2], [2, 0, 0], [0, 2, 0]]}}, "run_times": ["r²SCAN relaxation, force constants and local modes, in VASP, in the small cell (80 atoms): 11,961 s on 16 vCPUs (Intel Xeon).", "HSE06 relaxation and displacements, in VASP, in the small cell (80 atoms): 6,976 s on 32 vCPUs (Intel Xeon).", "PBEsol relaxation and displacements, in VASP, in the small cell, begun again by direct minimisation as density mixing had failed (80 atoms): 4,429 s on 16 vCPUs (Intel Xeon).", "RPBE relaxation and displacements, in VASP, in the small cell (80 atoms): 2,801 s on 16 vCPUs (AMD EPYC).", "r²SCAN single point at another spin, in VASP, in the small cell (80 atoms): 341 s on 16 vCPUs (Intel Xeon)."]}